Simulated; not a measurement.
{"formula": "La6Al2CO", "space_group": "Fm-3m", "property": "Bader charges", "method": {"name": "r²SCAN, with Bader's analysis of the density", "program": "our DFT code", "known_error": "In our tests on over 100 crystals, our DFT code's and VASP's mean charges of an element differed by 0.01 e in the median, and by about 0.3 e at most, in perchlorates, where our DFT code's match a calculation with all the electrons."}, "notes": ["A Bader charge is not an oxidation state: in a salt it's usually smaller, and in an alloy it also counts how the atoms share the space.", "Our own script averages the atoms' charges, and gives any maximum of the density on a bond between two like atoms of a non-metal or metalloid to those atoms.", "Electrons between the atoms, as in an electride, count as an atom's unless the density has a maximum there."], "values": {"mean_charges_e": {"La": 1.21, "Al": -1.86, "C": -2.07, "O": -1.48}, "mean_basin_volumes_Å3": {"La": 25.8, "Al": 42.6, "C": 16.9, "O": 13.1}}, "structure": {"cell": {"a": 10.261}, "sites": [["La", "24e", 0.2489, 0, 0], ["Al", "8c", 0.25, 0.25, 0.25], ["C", "4a", 0, 0, 0], ["O", "4b", 0.5, 0.5, 0.5]], "relaxed_in": "r²SCAN", "starting_structure": "a guess, made by putting other elements into another crystal's structure, and relaxing or resizing it with learned potentials"}, "ground_state": {"method": "r²SCAN", "program": "our DFT code", "energy_above_hull_meV_per_atom": 0, "magnetic_order": "none"}, "run_times": {"this_property": ["Our DFT code, r²SCAN single point with Bader charges (10 atoms, 7×7×7 k-mesh): 23 s on 4 vCPUs (AMD EPYC)."]}}